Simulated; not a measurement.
{"formula": "BaNi6Ga4", "space_group": "P-6m2", "property": "Bader charges", "method": {"name": "r²SCAN, with Bader's analysis of the density", "program": "our DFT code", "known_error": "In our tests on over 100 crystals, our DFT code's and VASP's mean charges of an element differed by 0.01 e in the median, and by about 0.3 e at most, in perchlorates, where our DFT code's match a calculation with all the electrons."}, "notes": ["Sites are numbered by element in the order of the structure's list, and are given only where an element's atoms differ by 0.05 e or more.", "A Bader charge is not an oxidation state: in a salt it's usually smaller, and in an alloy it also counts how the atoms share the space.", "Our own script averages the atoms' charges, and gives any maximum of the density on a bond between two like atoms of a non-metal or metalloid to those atoms.", "Electrons between the atoms, as in an electride, count as an atom's unless the density has a maximum there."], "values": {"mean_charges_e": {"Ba": 1.11, "Ni": -0.23, "Ga": 0.07}, "charges_of_unlike_sites_e": {"Ga1": 0.2, "Ga2": 0.03}, "mean_basin_volumes_Å3": {"Ba": 22.0, "Ni": 13.6, "Ga": 14.0}}, "structure": {"cell": {"a": 6.938, "c": 3.838}, "sites": [["Ba", "1a", 0, 0, 0], ["Ni", "3j", 0.5341, 0.4659, 0], ["Ni", "3k", 0.2122, 0.7878, 0.5], ["Ga", "1c", "1/3", "2/3", 0], ["Ga", "3k", 0.7951, 0.2049, 0.5]], "relaxed_in": "r²SCAN", "starting_structure": "a guess, made by putting other elements into a known structure and scaling its cell"}, "ground_state": {"method": "r²SCAN", "program": "our DFT code", "energy_above_hull_meV_per_atom": 140, "magnetic_order": "none"}, "run_times": {"this_property": ["Our DFT code, r²SCAN single point with Bader charges (11 atoms, 637 k-points): 78 s on 4 vCPUs (Intel Xeon)."]}}